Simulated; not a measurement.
{"formula": "Rb2NaNbS4", "space_group": "P-1", "property": "effective masses", "method": {"name": "r²SCAN+rVV10 without spin–orbit coupling or phonons, as the bare bands' conductivity masses, averaged over each edge's carriers at 300 K", "program": "The DFT code and BoltzTraP2 26.3.1", "known_error": "In our tests against HSE06 with spin–orbit coupling, r²SCAN's mean masses were 8% off for the electrons of 12 semiconductors and 13% off for the holes of nine, which were mostly too light."}, "notes": ["A carrier's mass is the harmonic mean over directions.", "The distance to the next band is the least at one k-point, among the states within 0.1 eV of the edge.", "Coordinates of k are in the reciprocal axes of the conventional cell.", "The remaining notes are on the crystal's structure and ground state.", "The gap in r²SCAN+rVV10 is typically 20 to 30% too narrow, by our tests."], "structure": {"cell": {"a": 7.058, "b": 7.09, "c": 9.474, "alpha": 92.29, "beta": 93.86, "gamma": 95.78}, "sites": [["Rb", "2i", 0.2037, 0.1332, 0.1526], ["Rb", "2i", 0.2676, 0.7063, 0.5027], ["Na", "2i", 0.272, 0.6215, 0.9716], ["Nb", "2i", 0.2608, 0.2294, 0.7329], ["S", "2i", 0.0004, 0.3343, 0.8299], ["S", "2i", 0.2157, 0.1997, 0.4947], ["S", "2i", 0.3143, 0.9468, 0.8261], ["S", "2i", 0.4884, 0.5449, 0.2136]], "relaxed_in": "r²SCAN+rVV10", "starting_structure": "a guess, made by putting other elements into another crystal's structure, and relaxing or resizing it with learned potentials"}, "values": {"electron_mass_mₑ": 2.2, "electron_masses_by_direction_mₑ": {"at 11° from [011]": 1.9, "at 22° from [11−1]": 2.1, "at 20° from a": 2.7}, "electron_density_of_states_mass_mₑ": 2.2, "effective_density_of_conduction_states_at_300_K_per_cm3": 7.9e+19, "conduction_bottom_at": "zone-boundary point k = (0.5, −0.5, 0)", "distance_to_the_next_conduction_band_eV": 0.14, "hole_mass_mₑ": 1.6, "hole_masses_by_direction_mₑ": {"at 19° from [111]": 0.93, "at 19° from [11−1]": 1.4, "along [1−10]": 14}, "hole_density_of_states_mass_mₑ": 3.0, "effective_density_of_valence_states_at_300_K_per_cm3": 1.3e+20, "valence_top_at": "zone-boundary point k = (0.5, 0, −0.5)", "distance_to_the_next_valence_band_eV": 0.18}, "ground_state": {"method": "r²SCAN+rVV10", "program": "dft", "energy_above_hull_meV_per_atom": 0, "magnetic_order": "none"}, "run_times": {"this_property": ["r²SCAN+rVV10 single point with band energies, 5 runs (16 atoms, 24 k-points): from 9 s (bands at 62 k-points) to 25 s (bands at 320 k-points) on 16 vCPUs (AMD EPYC), summing to 99 s.", "BoltzTraP2, band interpolation and Boltzmann transport (16 atoms, 8 bands, 588 irreducible k-points): 6 s on 4 vCPUs (AMD EPYC).", "Together these used 27 vCPU-minutes."]}}